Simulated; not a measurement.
{"title": "Pd dissolved in NbO-type WN", "series": ["Guests in NbO-type WN, between the sites", "Guests in NbO-type WN, on the N site", "Guests in NbO-type WN, on the W site", "Pd in conducting nitrides, between the sites", "Pd in conducting nitrides, on a metal's site", "Pd in conducting nitrides, on a non-metal's site"], "method": "Plane-wave PAW DFT in our DFT code, in a neutral periodic cell of the ideal crystal, of fixed size, at 0 K, with no zero-point energy or spin–orbit coupling. The learned potential PET-OMat-S 1.0 proposed starting structures, and gives none of the values. r²SCAN relaxed them with quicker settings: a 2×2×2 k-mesh, a smearing of 0.2 eV, coarser grids, larger cores for a host's late metals, and plane waves that fade out around 390 eV. r²SCAN's energies are single points at those structures, on a 6×6×6 mesh (interpolated from a coarser one) with that cutoff at 510 eV and a search for lower electronic and magnetic states, and are extrapolated from a smearing of 0.1 eV to none. PBEsol, RPBE and optB86b-vdW gave single points on the coarse mesh, with spin only where r²SCAN has moments and with those structures stretched to each one's own lattice, and take r²SCAN's correction for the mesh.", "definitions": "A solution energy is that of putting one guest atom in the crystal, and is positive where that costs energy. The guest comes from face-centred cubic Pd. A removed host atom goes to a reservoir at either of two limits. Each is where the host meets that pure element (body-centred cubic W; N₂ gas) or, if that comes first, where the other element's vacancies cost nothing. Each method has its own limits, which are named as in r²SCAN. These are outer bounds, which ignore antisites, the host's other compounds and any that the guest would form. A relaxation volume is by how much the defect would swell a free crystal, from the cell's pressure. The strain energy is roughly what that swelling would take off the solution energy, and hasn't been taken off. A route's highest saddle includes the making of any vacancy, and so is its activation energy in equilibrium, along its easiest direction. Routes and sites that aren't listed aren't compared, and may be lower.", "known_errors": "These solution energies haven't been checked against measurements. Interstitials' barriers in compounds haven't been checked against measurements. In tests, a final mesh 1.6 times as dense moved 9 solution energies by 0.03 eV on average (0.9% of their size, and 0.06 eV at most). Cells of twice the size moved 15 solution energies by 0.05 eV on average (1.4% of their size, and 0.19 eV at most). VASP in our DFT code's place moved 9 solution energies by 0.01 eV on average (0.3% of their size, and 0.03 eV at most).", "host": {"name": "NbO-type WN", "structure": "NbO type, which is rock salt with ordered vacancies on a quarter of both sites", "space_group": "Pm-3m (221)", "r²SCAN lattice constants, Å": [4.101, 4.101, 4.101], "r²SCAN bulk modulus, GPa": 371, "supercell": "96 sites, at least 11.6 Å from their images", "formation energy, eV per atom": {"r²SCAN": -0.48, "PBEsol": -0.55, "RPBE": -0.24, "optB86b-vdW": -0.54}, "r²SCAN mean Bader charges, e": {"W": 1.51, "N": -1.51}, "r²SCAN chemical potentials, in eV from the pure elements'": {"W-rich": {"W": 0.0, "N": -0.96}, "N-rich": {"W": -0.96, "N": 0.0}}}, "sites": {"on the W site": {"solution energy, eV": {"against pure W": {"r²SCAN": 3.36, "PBEsol": 3.32, "RPBE": 3.2, "optB86b-vdW": 3.3}, "W-rich": {"r²SCAN": 3.36, "PBEsol": 3.32, "RPBE": 3.2, "optB86b-vdW": 3.3}, "N-rich": {"r²SCAN": 2.4, "PBEsol": 2.23, "RPBE": 2.73, "optB86b-vdW": 2.22}}, "agreement": "r²SCAN, PBEsol, RPBE and optB86b-vdW put its value against pure W from 3.20 to 3.36 eV, a spread of 5% of r²SCAN's value.", "in r²SCAN": {"guest's nearest atoms' distances, Å": {"N": [2.11, 2.11, 2.11, 2.12]}, "guest's Bader charge, e": 0.37, "guest's Bader volume, Å³": 13.4, "guest's moment, μB": 0.21, "relaxation volume, Å³": 0.8, "those distances in the perfect crystal, Å": {"N": [2.05, 2.05, 2.05, 2.05]}, "guest's distance from the site, Å": 0.0, "largest move of a host atom, Å": 0.08, "strain energy of the fixed cell, eV": 0.0, "atoms around the guest (x y z from it, Å)": "N 0.00 0.00 2.11; N 0.00 0.00 -2.11; N 2.11 0.00 0.00; N -2.12 0.00 0.00; W -2.10 -2.00 0.00; W -2.10 2.00 0.00; W 2.10 2.00 0.00; W 2.10 -2.00 0.00; W 0.00 2.01 2.11; W 0.00 2.01 -2.11; W 0.00 -2.01 2.11; W 0.00 -2.01 -2.11"}}, "on the N site": {"solution energy, eV": {"against pure N": {"r²SCAN": 4.09, "PBEsol": 4.08, "RPBE": 3.55, "optB86b-vdW": 4.1}, "W-rich": {"r²SCAN": 3.13, "PBEsol": 2.98, "RPBE": 3.07, "optB86b-vdW": 3.01}, "N-rich": {"r²SCAN": 4.09, "PBEsol": 4.08, "RPBE": 3.55, "optB86b-vdW": 4.1}}, "agreement": "r²SCAN, PBEsol, RPBE and optB86b-vdW put its value against pure N from 3.55 to 4.10 eV, a spread of 13% of r²SCAN's value.", "in r²SCAN": {"guest's nearest atoms' distances, Å": {"N": [2.33, 2.33, 2.33, 2.33, 2.99], "W": [2.53, 2.53, 2.53, 2.53]}, "guest's Bader charge, e": -0.41, "guest's Bader volume, Å³": 15.1, "guest's moment, μB": 0.0, "relaxation volume, Å³": 9.4, "those distances in the perfect crystal, Å": {"W": [2.05, 2.05, 2.05, 2.05]}, "guest's distance from the site, Å": 1.11, "largest move of a host atom, Å": 0.2, "strain energy of the fixed cell, eV": 0.09, "atoms around the guest (x y z from it, Å)": "N 0.00 -2.12 -0.96; N -2.12 0.00 -0.96; N 2.13 0.00 -0.96; N 0.00 2.13 -0.96; W 0.00 -2.23 1.21; W -2.23 0.00 1.21; W 2.23 0.00 1.21; W 0.00 2.23 1.21; N 0.00 0.00 -2.99; W -2.06 -2.06 -0.93; W 2.06 -2.06 -0.93; W -2.06 2.06 -0.93; W 2.06 2.06 -0.93"}}, "added, as an interstitial": {"solution energy, eV": {"r²SCAN": 3.97, "PBEsol": 3.45, "RPBE": 3.85, "optB86b-vdW": 3.57}, "agreement": "r²SCAN, PBEsol, RPBE and optB86b-vdW put it from 3.45 to 3.97 eV, a spread of 13% of r²SCAN's value.", "in r²SCAN": {"form": "The guest is on a site of W, 0.06 Å from its centre. An atom of W (3.2 Å from the guest) lies off the sites, 2.12 Å from an atom of N.", "guest's nearest atoms' distances, Å": {"N": [2.09, 2.09, 2.14, 2.18]}, "guest's Bader charge, e": 0.33, "guest's Bader volume, Å³": 13.4, "guest's moment, μB": 0.24, "relaxation volume, Å³": 9.6, "atoms around the guest (x y z from it, Å)": "N 0.00 0.05 2.08; N 0.00 -2.09 -0.06; N 0.00 2.14 -0.11; N 0.00 0.14 -2.18; W -1.98 -2.06 -0.04; W 1.98 -2.06 -0.04; W -2.00 0.04 2.05; W 2.00 0.03 2.05; W -2.08 2.14 -0.01; W 2.08 2.14 -0.01; W -2.07 -0.02 -2.16; W 2.07 -0.02 -2.16; W 0.00 2.30 -2.23; N -2.03 -2.01 2.00; N 2.03 -2.01 2.00", "strain energy of the fixed cell, eV": 0.1}}}, "compared": {"W-rich": {"lowest of these sites": {"r²SCAN": "N site", "PBEsol": "N site", "RPBE": "N site", "optB86b-vdW": "N site"}, "each route's highest saddle over the guest on its lowest site, eV": {"as an interstitial": {"r²SCAN": 4.68, "PBEsol": 4.74, "RPBE": 4.57, "optB86b-vdW": 4.52}}}, "N-rich": {"lowest of these sites": {"r²SCAN": "W site", "PBEsol": "W site", "RPBE": "W site", "optB86b-vdW": "W site"}, "each route's highest saddle over the guest on its lowest site, eV": {"as an interstitial": {"r²SCAN": 5.41, "PBEsol": 5.5, "RPBE": 4.91, "optB86b-vdW": 5.32}}}}, "run_times": ["r²SCAN relaxation of the perfect supercell, in our DFT code (96 atoms): 46 s on 16 vCPUs (AMD EPYC).", "r²SCAN single points at the full cutoff, on the fine mesh with a search for lower electronic states, and on the coarse mesh, in our DFT code, 6 runs (96 to 97 atoms): 579 to 2,136 s each on 16 vCPUs (AMD EPYC, Intel Xeon).", "single points in PBEsol, RPBE, optB86b-vdW, in our DFT code, 4 runs (96 to 97 atoms): 85 to 2,012 s each on 8 vCPUs (AMD EPYC, Intel Xeon).", "relaxations of a reference crystal or molecule in each functional, in our DFT code, 8 runs (1 to 6 atoms): 8 to 22 s each on 8 vCPUs (AMD EPYC, Intel Xeon).", "a search for single sites' forms with the learned potential PET-OMat-S 1.0, which only proposes structures, 2 runs (96 atoms): 62 to 80 s each on 4 vCPUs (AMD EPYC, Intel Xeon).", "r²SCAN relaxations of one site, in our DFT code, 2 runs (96 atoms): 197 to 254 s each on 8 vCPUs (Intel Xeon).", "a search for forms and paths with the learned potential PET-OMat-S 1.0, which only proposes structures, 2 runs (97 atoms): 1,181 to 2,056 s each on 8 vCPUs (AMD EPYC).", "a stretch of the search for the lowest path, which is many r²SCAN relaxations and elastic bands, in our DFT code, 6 runs (97 atoms): 4 to 3,005 s each on 16 vCPUs (AMD EPYC, Intel Xeon).", "a search for forms and paths with the learned potential PET-MAD-S 1.6, which only proposes structures (97 atoms): 3,147 s on 8 vCPUs (AMD EPYC)."]}